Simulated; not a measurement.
{"series": "Adsorption of the compounds MH4 on Mo(110), with half a layer of O in threefold hollows (2×1)", "what_changes": "the central atom M", "about": "These values are gathered from the members' own records, and the series may have further members that aren't given here. A pair of members is compared in the methods that have both. The methods disagree on it if two put it in opposite orders, each by more than any stated margin, and it's otherwise too close to tell if one is within that margin. Signs are counted likewise. A percentage is null where the mean size is within the margin. Agreement between methods doesn't show that they're right.", "quantities": [{"quantity": "adsorption energy, in eV", "methods_and_checks": ["Plane-wave PAW DFT, with one adsorbate in a periodic slab's cell. A learned potential proposed the poses, r²SCAN+rVV10 relaxed the best, and the other functionals took its lowest structure, which they relaxed again on metals and left as it was elsewhere, so another form may be lower in them. Each value is for the lowest structure found in which the adsorbate stays whole, counted from the clean slab and the free adsorbate, and is negative for binding. A member that reacted in every start, or in effect in its lowest structure, is missing. Reactions weren't searched for and no barrier was calculated, so a member with no remark on a lower product may be only metastable too. Members can also differ in their cell, as each one's coverage shows, and unlike surfaces in their slab's thickness and in how fully they're ended."], "members": [{"member": "CH4", "note": "0.9 per nm²; no bond to the surface; its class is unchecked against measurements", "r²SCAN+rVV10": -0.21, "rev-vdW-DF2": -0.16, "vdW-DF2": -0.17}, {"member": "SiH4", "note": "0.9 per nm²; H bonded to the surface's Mo at 1.98 Å; the search also met a lower product of a reaction, at -1.34 eV in r²SCAN+rVV10; its class is unchecked against measurements", "r²SCAN+rVV10": -0.43, "rev-vdW-DF2": -0.38, "vdW-DF2": -0.25, "RPBE": -0.02}, {"member": "GeH4", "note": "0.9 per nm²; H bonded to the surface's Mo at 1.98 Å; the search also met a lower product of a reaction, at -1.47 eV in r²SCAN+rVV10; its class is unchecked against measurements", "r²SCAN+rVV10": -0.48, "rev-vdW-DF2": -0.41, "vdW-DF2": -0.27, "RPBE": -0.02}], "agreement": {"margin": 0.05, "all methods": {"on_each_member's_sign": {"agree": 1, "disagree": 0, "too_close_to_tell": 2}, "on_each_pair's_order": {"agree": 2, "disagree": 0, "too_close_to_tell": 1}}, "rev-vdW-DF2 against r²SCAN+rVV10": {"on_each_member's_sign": {"agree": 3, "disagree": 0}, "on_each_pair's_order": {"agree": 2, "disagree": 0, "too_close_to_tell": 1}, "mean_difference": 0.0567, "mean_absolute_difference_as_percent_of_the_mean_size": 15.2, "mean_absolute_difference_in_changes_between_members_as_percent_of_their_mean_size": 7.4}, "vdW-DF2 against r²SCAN+rVV10": {"on_each_member's_sign": {"agree": 3, "disagree": 0}, "on_each_pair's_order": {"agree": 2, "disagree": 0, "too_close_to_tell": 1}, "mean_difference": 0.143, "mean_absolute_difference_as_percent_of_the_mean_size": 38.4, "mean_absolute_difference_in_changes_between_members_as_percent_of_their_mean_size": 63.0}, "RPBE against r²SCAN+rVV10": {"on_each_member's_sign": {"agree": 0, "disagree": 0, "too_close_to_tell": 2}, "on_each_pair's_order": {"agree": 0, "disagree": 0, "too_close_to_tell": 1}, "mean_difference": 0.435, "mean_absolute_difference_as_percent_of_the_mean_size": 95.6, "mean_absolute_difference_in_changes_between_members_as_percent_of_their_mean_size": null}}}]}